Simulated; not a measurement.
{"reaction": "MoO2F2 + SiH2 → MoO2(SiH2F)F", "what": "Insertion in the gas: SiH2 inserts into the Mo–F bond.", "about": "One reaction of two uncharged molecules in the gas. The first is a precursor for atomic layer or chemical vapour deposition, a fragment of one or the product of its earlier exchanges, and the other a co-reactant, etchant, by-product or radical that it may meet. Such reactions run where doses overlap, and are only analogues of those on a surface. The reaction was listed by rule, so the same pair may react faster in another way, and its molecules may never have been made. Each is taken as a monomer, though some, such as BH3 and many of Al's, dimerise. Formulas show which atoms are joined, and no multiple bonds.", "method": {"program": "PySCF 2.15.1, in Gaussian basis sets with density fitting. Elements beyond Kr have scalar-relativistic core potentials, and lighter ones no relativity.", "search": "The learned potential OrbMol-v2 searched each molecule's shapes, conformers and spins. It sought the path from random guesses with the bonds half made, and by drawing the free molecules together, and followed each saddle down on both sides. Isomers of one complex are taken to interconvert freely.", "structures": "The lowest few forms of each molecule and the lowest path's saddles were relaxed in ωB97X-D3(BJ), in def2-TZVP with def2-SVP on C and H. So were that path's intermediates, and the reactants' complex and the deepest one where the potential binds them by over 34 kJ/mol, in one whole spin. That functional also gave the harmonic vibrations (by finite differences), the dipoles, the Mayer bond orders and the Hirshfeld charges, whose free atoms are spherical, spin-restricted Hartree–Fock ones.", "energies": "Single points on those structures in def2-TZVPD, with no counterpoise correction. ωB97M-V is the main method, and each molecule has the spin that is lowest in it. Open shells are unrestricted, and so is a singlet saddle, pair's complex or molecule with a partly filled d shell, where ωB97X-D3(BJ) finds that lower. Those states were tested for stability only in that functional, from which the others start. The d⁰ molecules of Cr, Ru and Os were tested too, unless a doubt says otherwise, but are taken as open shells only where all four functionals prefer that by 8 kJ/mol or more, since exact exchange favours it. Other singlet molecules are restricted and untested. r²SCAN has no exact exchange, and usually puts barriers too low. Spin–orbit coupling is left out, but for the levels of free O, OH and halogen atoms, which are from separate first-order PBE0 runs in our DFT code.", "CCSD(T)": "On restricted Hartree–Fock orbitals with a frozen core, in def2-TZVPP, plus MP2's change on going to def2-QZVPP. It isn't extrapolated to a complete basis. Transition metals' outer s and p shells, and the d shells of Ga to Br and In to I, are correlated in these valence bases with no counterpoise correction, which overbinds their saddles and complexes (by up to 26 kJ/mol, or 39%, in a few tests in MP2).", "thermal_terms": "Ideal gases at 1 bar, of rigid rotors with unscaled harmonic vibrations, each in one conformer. The entropy of modes under about 100 cm⁻¹ is damped by Grimme's formula. All the methods share these terms.", "rates": "Transition-state theory from the free reactants over each saddle, with Eckart's tunnelling. That is in series with their meeting, as hard spheres 5 Å across, and with the products' parting, by detailed balance with such a meeting (or for a single product, with its falling apart at kT/h). They're forward rates, in the limit of high pressure, with any complex in a steady state. An error of 10 kJ/mol changes one eightfold at 300 °C. The shared entropies' error can be tenfold too, and isn't in the spread."}, "known_errors": ["Against measurements on small molecules, ωB97M-V missed three of our five marks. Its reaction enthalpies are off by 7 kJ/mol on average (8%) in 27 cases with no transition metal, which passed, and by 20 (24%) in 14 with one, which missed. Its 16 rates of abstraction are off threefold on average, which passed. Its 12 other rates are off twentyfold, and their changes between like cases by 106%, which missed. The worst are its only two of transition metals: Ti(NMe2)4 with NH3 is ten million times too slow, for no known reason, and Fe(CO)4 with H2, which changes spin, 20,000 times too fast. Its 20 activation energies are off by 7 kJ/mol (42%), which missed. In that order CCSD(T), which lacks that Ti case, is off by 6%, 16%, elevenfold, eightfold and 21%. Four more cases have no calculated rate. Nearly all the rates are of silanes and germanes, and none is of Mo, W, Ru, Rh or Ir, nor of an exchange between centres, a silylation, an addition to an oxo or a transfer of O.", "In 47 random cases with a rate, most of them small, a separate search from other random starts gave one over ten times higher in 1 (2%), by 300,000 times, and over ten times lower in 2.", "DFT refines only the potential's lowest saddle for a stage, unless that fails. "], "molecules": {"MoO2F2": {"spin": "singlet", "reacting_bonds": ["Mo–F 1.84 Å, order 0.82"], "charges_e": ["Mo +1.10"], "dipole_D": 0.82, "symmetry_number": 2}, "SiH2": {"spin": "singlet", "dipole_D": 0.27, "symmetry_number": 2}, "MoO2(SiH2F)F": {"spin": "singlet", "reacting_bonds": ["Mo–Si 2.56 Å, order 0.92", "Si–F 1.61 Å, order 1.08"], "charges_e": ["Mo +0.88", "Si +0.30"], "dipole_D": 1.37, "symmetry_number": 1}}, "the_parted_bond_in_the_product": "Mo–F 3.42 Å, order 0.02", "reaction_enthalpy_at_298_K_kJ_mol": {"ωB97M-V": -228.7, "PW6B95-D3(BJ)": -238.4, "PBE0-D3(BJ)": -243.6, "r²SCAN-D4": -238.0, "CCSD(T)": -237.0, "range": "14.9 kJ/mol, 6% of their mean size", "signs": "agree"}, "of_which_zero_point_kJ_mol": 15.7, "reaction_entropy_at_298_K_J_mol_K": -135.9, "ωB97M-V_reaction_free_energy_at_1_bar_kJ_mol": {"100 °C": -177.3, "200 °C": -162.8, "300 °C": -148.3, "400 °C": -133.8}, "paths": [{"whole_spin": "singlet", "tries": 64, "path": "The lowest found. A lower one may exist.", "stages": [{"no_barrier": "On the potential the free reactants can fall together into the product with no barrier. ωB97X-D3(BJ) single points at 23 places on that approach, from +0 to -273 kJ/mol over those molecules in their lowest spins, show none over 4 kJ/mol, though one between two of them wouldn't show, and that functional and basis tend to bind more than ωB97M-V does."}]}], "rates": {"no_saddle": "The methods enter only by the reaction's free energy, so their agreement says nothing of the rate's error.", "°C": [100, 200, 300, 400], "log10_rate_constant_cm3_per_molecule_and_s": {"hard spheres": [-9.4, -9.3, -9.3, -9.2]}, "ωB97M-V_log10_chance_per_collision": [0.0, 0.0, 0.0, 0.0], "ωB97M-V_limited_at_300_°C_by": "the reactants' meeting, so this is only a ceiling, and the need to line up can make the real rate far lower"}, "doubts": ["A single product has to lose its energy in collisions, so at a reactor's low pressure the rate can be far lower, or the product may fall apart in another way.", "Some of these results are doubtful; see the notes after them."], "notes_on_the_results": {"doubts": ["In ωB97X-D3(BJ) MoO2(SiH2F)F has a singlet form at least 45 kJ/mol lower, in which a new Si–O bond has formed, so it may not last."]}, "run_times": ["search over shapes, conformers and spins, with the learned potential OrbMol-v2, 3 runs (3 to 8 atoms): 13 to 24 s each on 4 vCPUs (AMD EPYC, Intel Xeon).", "ωB97X-D3(BJ) relaxations and vibrations, and single points in four functionals, in PySCF, 2 runs (5 to 8 atoms): 117 to 378 s each on 8 vCPUs (AMD EPYC).", "ωB97X-D3(BJ) relaxations and vibrations, and single points in four functionals, in PySCF (3 atoms): 13 s on 4 vCPUs (AMD EPYC).", "search for a reaction's path, with the learned potential OrbMol-v2 (8 atoms): 212 s on 16 vCPUs (AMD EPYC).", "ωB97X-D3(BJ) single points along a path, in PySCF (8 atoms): 145 s on 8 vCPUs (AMD EPYC).", "ωB97X-D3(BJ) relaxation of a complex, in PySCF (8 atoms): 356 s on 8 vCPUs (AMD EPYC).", "CCSD(T) in a triple-zeta basis, and MP2 in that and a quadruple-zeta one, in PySCF (5 atoms): 209 s on 8 vCPUs (AMD EPYC).", "CCSD(T) in a triple-zeta basis, and MP2 in that and a quadruple-zeta one, in PySCF (3 atoms): 7 s on 4 vCPUs (AMD EPYC).", "CCSD(T) in a triple-zeta basis, and MP2 in that and a quadruple-zeta one, in PySCF (8 atoms): 590 s on 16 vCPUs (AMD EPYC)."]}